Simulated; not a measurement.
{"property": "ideal tensile strength", "host": "RuSi", "host_structure": "B2", "load": "tension along [1 0 0]", "series": ["Ideal strengths of B2 RuSi", "The ideal strength of B2 crystals in tension along [1 0 0]"], "definition": "The crystal is stretched along [1 0 0], which is z, with its atoms and the other five stresses relaxed. The x axis is along [0 1 0]. The ideal strength is the first peak of the true stress against the engineering strain, along a path that keeps the cell's periodicity and the symmetry that the load leaves. It is an upper bound for a crystal with no defects, and real ones usually fail far below it.", "method": "r²SCAN, PBEsol and RPBE each relaxed the crystal and followed its own path, in VASP 6.6.1 (a patched build), in a cell of 2 atoms with 6,750 k-points and Methfessel–Paxton smearing of 0.2 eV. All values are from plane waves to 600 eV and the PAW datasets Ru_sv_GW and Si. Stresses were corrected for the basis's Pulay stress. An optimiser of ours relaxed whatever the load's symmetry leaves free, until what was left should change the stress by about 1% or 0.02 GPa, though a point, even the peak, can be some 6% high where the crystal is about to give way. The highest point was then nudged, within that symmetry, and relaxed again more tightly. A fall of under 2% or 0.12 GPa isn't counted as a peak. The peak is the highest calculated point, so its strain can be off by half a step, and its stress can be about 2% low. The runs had no spin, and at the highest stress a start from parallel moments found no lower state. r²SCAN's path was tested near its highest stress, and further back if it was unstable there. The test took the phonons by finite displacements (Phonopy), at the 16 wavevectors of a supercell of 32 atoms with 216 k-points, and long waves in every direction from the elastic constants under that stress. It misses instabilities at other wavevectors, and any that has healed by that strain. Wavevectors are in the conventional cell's reciprocal vectors. There is no spin–orbit coupling, zero-point motion or temperature.", "known_errors": "On the cases calculated so far, the main method missed its check against published measurements, most of them taken from abstracts or at second hand: the limit in tension should be at least the strength of the best whiskers, nanowires and sheets, and was 2.4 times that at the median of 31 axes. But it was over 10% below in 5, mostly fcc metals along [1 1 0], whose measurements are themselves doubtful. Over all, the order was right in 84% of the pairs whose measurements differ by over 30%. In a sample of cases, a finer k-mesh with less smearing moved most peaks by under 1%, but several metals' by up to 7%. Where a curve pauses, the mesh can also decide whether that pause counts as the first peak, and so change the value severalfold. Single points in a second code, our DFT code, on the same structures gave most peak stresses within 2%, and all over 1 GPa within 6%. A metal's first slope is less certain than its peak. ", "peak_stress_GPa": {"r2SCAN": 29.8, "PBEsol": 27.7, "RPBE": 25.4}, "agreement": "The methods span 4.4 GPa, or 16% of their mean size.", "strain_at_the_peak_percent": {"r2SCAN": 10.9, "PBEsol": 10.0, "RPBE": 10.0}, "how_the_path_ends": {"r2SCAN, PBEsol and RPBE": "The stress passes through a smooth peak."}, "earlier_instability": "In r²SCAN the path becomes unstable at about 8.4% strain and 28.1 GPa, which is 94% of its highest stress, by a soft phonon at q = (0, 0.5, 0.5). Beyond that the crystal would leave this path. It may fail there, or turn into a less symmetric form that carries more, which wasn't followed.", "peak_stress_over_modulus_under_this_load_r2SCAN": 0.062, "unstrained_crystal": {"space_group": "Pm-3m (221)", "conventional_cell_to_which_the_indices_refer": {"r2SCAN": {"a_ang": 2.913}, "PBEsol": {"a_ang": 2.911}, "RPBE": {"a_ang": 2.948}}, "modulus_under_this_load_from_the_elastic_constants_r2SCAN_GPa": 481, "the_same_from_a_parabola_through_the_path's_first_three_points_r2SCAN_GPa": 479, "structure_r2SCAN": {"cell_ang": [[0.0, 0.0, 2.913], [2.913, 0.0, 0.0], [0.0, 2.913, 0.0]], "atoms_ang": ["Ru 0.000 0.000 0.000", "Si 1.457 1.457 1.457"]}}, "path_r2SCAN": {"columns": ["strain_percent", "stress_GPa", "energy_meV_per_atom", "volume_change_percent", "strain_along_x_percent", "strain_along_y_percent", "the_Ru–Ru_bond_that_stretches_most_ang"], "rows": ["0.0 | 0.0 | 0.0 | 0.0 | 0.0 | 0.0 | 2.913", "1.0 | 4.64 | 1.8 | 0.6 | -0.2 | -0.2 | 2.942", "2.5 | 11.0 | 10.8 | 1.4 | -0.5 | -0.5 | 2.986", "5.0 | 20.5 | 41.0 | 2.9 | -1.0 | -1.0 | 3.059", "7.5 | 26.7 | 85.8 | 4.1 | -1.6 | -1.6 | 3.132", "8.8 | 28.6 | 111.5 | 4.5 | -2.0 | -2.0 | 3.168", "10.0 | 29.8 | 138.4 | 4.9 | -2.3 | -2.3 | 3.204", "10.9 | 29.8 | 158.5 | 5.1 | -2.7 | -2.7 | 3.231", "12.5 | 29.3 | 192.4 | 5.3 | -3.2 | -3.2 | 3.277", "15.0 | 27.9 | 243.3 | 5.5 | -4.2 | -4.2 | 3.35"]}, "tests_of_stability_r2SCAN": {"columns": ["strain_percent", "lowest_phonon", "stiffness_of_the_softest_long_wave_GPa"], "rows": ["7.5 | 1.67 THz at q = (0, 0.5, 0.5) | 41.6", "8.8 | 1.00i THz at q = (0, 0.5, 0.5) | 33.7", "10.0 | 2.49i THz at q = (0, 0.5, 0.5) | 21.7"]}, "path_PBEsol_strain_percent_and_stress_GPa": "0.0 -0.03; 1.0 4.52; 2.5 10.8; 5.0 20.1; 7.5 26.1; 8.8 27.5; 10.0 27.7; 12.5 26.9", "path_RPBE_strain_percent_and_stress_GPa": "0.0 0.01; 1.0 4.12; 2.5 9.79; 5.0 18.2; 7.5 23.8; 8.8 25.2; 10.0 25.4; 12.5 24.7", "at_the_highest_stress_r2SCAN": {"space_group": "P4/mmm (123)", "stresses_xx_yy_zz_yz_xz_xy_GPa_tension_positive": [-0.01, -0.01, 29.8, 0.0, 0.0, 0.0], "bonds_in_the_cell_with_their_lengths_unstrained_and_here_ang": ["1 Ru–Ru: 2.91 to 3.23", "1 Si–Si: 2.91 to 3.23", "8 Ru–Si: 2.52 to 2.57", "2 Ru–Ru: 2.91 to 2.84", "2 Si–Si: 2.91 to 2.84"], "structure": {"cell_ang": [[0.0, 0.0, 3.231], [2.835, 0.0, 0.0], [0.0, 2.835, 0.0]], "atoms_ang": ["Ru 0.000 0.000 0.000", "Si 1.418 1.418 1.616"]}}, "run_times": ["r²SCAN relaxation of the crystal, in VASP (2 atoms): 210 s on 16 vCPUs (AMD EPYC).", "r²SCAN relaxations along the path, in VASP (2 atoms): 385 s on 16 vCPUs (Intel Xeon).", "r²SCAN single point at the peak, and a trial of moments, in VASP (2 atoms): 101 s on 16 vCPUs (AMD EPYC).", "r²SCAN phonons and stiffness of the unstrained crystal, in VASP (32 atoms): 1,200 s on 32 vCPUs (AMD EPYC).", "r²SCAN phonons and stiffness of the strained crystal, in VASP, 3 runs (32 atoms): 2,359 to 6,083 s each on 32 vCPUs (AMD EPYC).", "PBEsol relaxation of the crystal, in VASP (2 atoms): 18 s on 16 vCPUs (AMD EPYC).", "PBEsol relaxations along the path, in VASP (2 atoms): 244 s on 16 vCPUs (AMD EPYC).", "RPBE relaxation of the crystal, in VASP (2 atoms): 32 s on 16 vCPUs (AMD EPYC).", "RPBE relaxations along the path, in VASP (2 atoms): 221 s on 16 vCPUs (AMD EPYC)."]}